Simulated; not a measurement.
{"reaction": "W(CO)5 + Si2H6 → W(SiH3)2(CO)5", "what": "Oxidative addition in the gas: the metal inserts into the Si–SiH3 bond of Si2H6.", "about": "One reaction of two uncharged molecules in the gas. The first is a precursor for atomic layer or chemical vapour deposition, a fragment of one or the product of its earlier exchanges, and the other a co-reactant, etchant, by-product or radical that it may meet. Such reactions run where doses overlap, and are only analogues of those on a surface. The reaction was listed by rule, so the same pair may react faster in another way, and its molecules may never have been made. Each is taken as a monomer, though some, such as BH3 and many of Al's, dimerise. Formulas show which atoms are joined, and no multiple bonds.", "method": {"program": "PySCF 2.15.1, in Gaussian basis sets with density fitting. Elements beyond Kr have scalar-relativistic core potentials, and lighter ones no relativity.", "search": "The learned potential OrbMol-v2 searched each molecule's shapes, conformers and spins. It sought the path from random guesses with the bonds half made, and by drawing the free molecules together, and followed each saddle down on both sides. Isomers of one complex are taken to interconvert freely.", "structures": "The lowest few forms of each molecule and the lowest path's saddles were relaxed in ωB97X-D3(BJ), in def2-TZVP with def2-SVP on C and H. So were that path's intermediates, and the reactants' complex and the deepest one where the potential binds them by over 34 kJ/mol, in one whole spin. That functional also gave the harmonic vibrations (by finite differences), the dipoles, the Mayer bond orders and the Hirshfeld charges, whose free atoms are spherical, spin-restricted Hartree–Fock ones. A structure that is marked as repeated is ωB97X-V's instead, as are its vibrations.", "energies": "Single points on those structures in def2-TZVPD, with no counterpoise correction. ωB97M-V is the main method, and each molecule has the spin that is lowest in it. Open shells are unrestricted, and so is a singlet saddle, pair's complex or molecule with a partly filled d shell, where ωB97X-D3(BJ) finds that lower. Those states were tested for stability only in that functional, from which the others start. The d⁰ molecules of Cr, Ru and Os were tested too, unless a doubt says otherwise, but are taken as open shells only where all four functionals prefer that by 8 kJ/mol or more, since exact exchange favours it. Other singlet molecules are restricted and untested. r²SCAN has no exact exchange, and usually puts barriers too low. Spin–orbit coupling is left out, but for the levels of free O, OH and halogen atoms, which are from separate first-order PBE0 runs in our DFT code.", "thermal_terms": "Ideal gases at 1 bar, of rigid rotors with unscaled harmonic vibrations, each in one conformer. The entropy of modes under about 100 cm⁻¹ is damped by Grimme's formula. All the methods share these terms.", "rates": "Transition-state theory from the free reactants over each saddle, with Eckart's tunnelling. That is in series with their meeting, as hard spheres 5 Å across, and with the products' parting, by detailed balance with such a meeting (or for a single product, with its falling apart at kT/h). They're forward rates, in the limit of high pressure, with any complex in a steady state. An error of 10 kJ/mol changes one eightfold at 300 °C. The shared entropies' error can be tenfold too, and isn't in the spread."}, "known_errors": ["Against measurements on small molecules, ωB97M-V missed three of our five marks. Its reaction enthalpies are off by 7 kJ/mol on average (8%) in 27 cases with no transition metal, which passed, and by 20 (24%) in 14 with one, which missed. Its 16 rates of abstraction are off threefold on average, which passed. Its 12 other rates are off twentyfold, and their changes between like cases by 106%, which missed. The worst are its only two of transition metals: Ti(NMe2)4 with NH3 is ten million times too slow, for no known reason, and Fe(CO)4 with H2, which changes spin, 20,000 times too fast. Its 20 activation energies are off by 7 kJ/mol (42%), which missed. In that order CCSD(T), which lacks that Ti case, is off by 6%, 16%, elevenfold, eightfold and 21%. Four more cases have no calculated rate. Nearly all the rates are of silanes and germanes, and none is of Mo, W, Ru, Rh or Ir, nor of an exchange between centres, a silylation, an addition to an oxo or a transfer of O.", "In 47 random cases with a rate, most of them small, a separate search from other random starts gave one over ten times higher in 1 (2%), by 300,000 times, and over ten times lower in 2.", "DFT refines only the potential's lowest saddle for a stage, unless that fails. "], "molecules": {"W(CO)5": {"spin": "singlet", "charges_e": ["W +0.13"], "dipole_D": 3.02, "symmetry_number": 4}, "Si2H6": {"spin": "singlet", "reacting_bonds": ["Si–Si 2.33 Å, order 0.95"], "charges_e": ["Si +0.20"], "dipole_D": 0.0, "symmetry_number": 6}, "W(SiH3)2(CO)5": {"spin": "singlet", "reacting_bonds": ["W–Si 2.62 Å, order 0.61"], "charges_e": ["W -0.02"], "dipole_D": 1.61, "symmetry_number": 2}}, "the_parted_bond_in_the_product": "Si–Si 2.77 Å, order 0.34", "reaction_enthalpy_at_298_K_kJ_mol": {"ωB97M-V": -101.9, "PW6B95-D3(BJ)": -87.8, "PBE0-D3(BJ)": -89.4, "r²SCAN-D4": -72.3, "range": "29.6 kJ/mol, 34% of their mean size", "signs": "agree"}, "of_which_zero_point_kJ_mol": 10.5, "reaction_entropy_at_298_K_J_mol_K": -172.3, "ωB97M-V_reaction_free_energy_at_1_bar_kJ_mol": {"100 °C": -37.3, "200 °C": -19.9, "300 °C": -2.7, "400 °C": 14.4}, "paths": [{"whole_spin": "singlet", "tries": 128, "path": "The lowest found. A lower one may exist.", "stages": [{"repeated": "So it was repeated in ωB97X-V, which gave any structure and vibrations here. ", "saddle_between": "the reactants' complex and the product, by descents in DFT", "imaginary_mode_cm-1": "208i", "enthalpy_over_the_free_reactants_at_298_K_kJ_mol": {"ωB97M-V": -22.9, "PW6B95-D3(BJ)": -27.9, "PBE0-D3(BJ)": -26.3, "r²SCAN-D4": -19.4, "range": "8.5 kJ/mol, 35% of their mean size", "signs": "agree"}, "of_which_zero_point_kJ_mol": 4.1, "entropy_at_298_K_J_mol_K": -156.8, "parting": ["Si–Si 2.40 Å, order 0.88"], "forming": ["W–Si 3.17 Å, order 0.15", "W–Si 3.25 Å, order 0.14"], "charge_on_the_first_reactants_atoms_e": -0.06, "structure_Å": "W 0.00 0.00 0.00; C -0.38 1.72 -1.06; O -0.56 2.63 -1.74; C -1.84 -0.76 -0.55; O -2.84 -1.19 -0.90; C 0.75 -0.70 -1.68; O 1.19 -1.11 -2.66; C 1.86 0.76 0.51; O 2.90 1.16 0.76; C 0.47 -1.84 0.84; O 0.76 -2.87 1.23; Si -0.78 0.53 3.02; H 0.54 -0.10 2.79; H -1.73 -0.47 3.56; H -0.55 1.62 4.01; Si -2.05 1.96 1.58; H -2.96 2.26 2.72; H -2.92 1.52 0.47; H -1.32 3.21 1.25"}], "lowest_complexes_found": [{"what": "the reactants' complex", "enthalpy_over_the_free_reactants_at_298_K_kJ_mol": {"ωB97M-V": -102.7, "PW6B95-D3(BJ)": -97.5, "PBE0-D3(BJ)": -101.5, "r²SCAN-D4": -91.4, "range": "11.3 kJ/mol, 11% of their mean size", "signs": "agree"}, "entropy_at_298_K_J_mol_K": -152.1, "parting": ["Si–Si 2.32 Å, order 0.94"], "forming": ["W–Si 2.74 Å, order 0.43", "W–Si 4.00 Å, order 0.00"], "other_bonds_between_the_two": ["W–H 1.84 Å, order 0.37"], "charge_on_the_first_reactants_atoms_e": 0.0}]}], "rates": {"°C": [100, 200, 300, 400], "log10_rate_constant_cm3_per_molecule_and_s": {"ωB97M-V": [-11.5, -12.0, -12.4, -12.6], "PW6B95-D3(BJ)": [-10.8, -11.5, -11.9, -12.2], "PBE0-D3(BJ)": [-11.0, -11.7, -12.1, -12.3], "r²SCAN-D4": [-12.0, -12.4, -12.7, -12.9], "range": [1.2, 0.9, 0.8, 0.7]}, "ωB97M-V_log10_chance_per_collision": [-2.0, -2.6, -3.0, -3.2], "ωB97M-V_limited_at_300_°C_by": "a saddle", "ωB97M-V_tunnelling_factor_at_the_highest_saddle": [1.0, 1.0, 1.0, 1.0]}, "doubts": ["A single product has to lose its energy in collisions, so at a reactor's low pressure the rate can be far lower, or the product may fall apart in another way.", "Some of these results are doubtful; see the notes after them."], "notes_on_the_results": {"doubts": ["Its highest saddle lies below the free reactants in electronic energy, where transition-state theory overstates the rate. No barrier was sought on the way into the complex before it.", "In the product the parted bond is only 0.44 Å longer than it was, so some of it remains, as a bridge or as in a σ complex."]}, "run_times": ["search over shapes, conformers and spins, with the learned potential OrbMol-v2, 3 runs (8 to 19 atoms): 16 to 127 s each on 4 vCPUs (AMD EPYC, Intel Xeon).", "ωB97X-D3(BJ) relaxations and vibrations, and single points in four functionals, in PySCF (11 atoms): 1,196 s on 8 vCPUs (AMD EPYC).", "ωB97X-D3(BJ) relaxations and vibrations, and single points in four functionals, in PySCF (8 atoms): 60 s on 4 vCPUs (AMD EPYC).", "ωB97X-D3(BJ) relaxations and vibrations, and single points in four functionals, in PySCF (19 atoms): 4,972 s on 16 vCPUs (AMD EPYC).", "search for a reaction's path, with the learned potential OrbMol-v2, 2 runs (19 atoms): 453 to 693 s each on 16 vCPUs (AMD EPYC, Intel Xeon).", "ωB97X-D3(BJ) saddle search and vibrations, and single points in four functionals, in PySCF (19 atoms): 6,446 s on 16 vCPUs (AMD EPYC).", "ωB97X-V saddle search and vibrations, and single points in four functionals, in PySCF (19 atoms): 6,244 s on 32 vCPUs (AMD EPYC).", "ωB97X-D3(BJ) relaxation of a complex, its vibrations, and single points in four functionals, in PySCF (19 atoms): 7,128 s on 16 vCPUs (Intel Xeon)."]}